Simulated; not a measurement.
{"formula": "Ni3As", "space_group": "Cmcm", "property": "Bader charges", "method": {"name": "r²SCAN, with Bader's analysis of the density", "program": "our DFT code", "known_error": "In our tests on over 100 crystals, our DFT code's and VASP's mean charges of an element differed by 0.01 e in the median, and by about 0.3 e at most, in perchlorates, where our DFT code's match a calculation with all the electrons."}, "notes": ["Sites are numbered by element in the order of the structure's list, and are given only where an element's atoms differ by 0.05 e or more.", "A Bader charge is not an oxidation state: in a salt it's usually smaller, and in an alloy it also counts how the atoms share the space.", "Our own script averages the atoms' charges, and gives any maximum of the density on a bond between two like atoms of a non-metal or metalloid to those atoms.", "Electrons between the atoms, as in an electride, count as an atom's unless the density has a maximum there."], "caution": "The crystal's structure or ground state is in some doubt; see the notes after the results.", "values": {"mean_charges_e": {"Ni": 0.08, "As": -0.25}, "charges_of_unlike_sites_e": {"Ni1": 0.02, "Ni2": 0.01, "Ni3": 0.22}, "mean_basin_volumes_Å3": {"Ni": 10.8, "As": 15.1}}, "structure": {"cell": {"a": 3.542, "b": 15.044, "c": 3.555}, "sites": [["Ni", "4c", 0, 0.0576, 0.25], ["Ni", "4c", 0, 0.4403, 0.25], ["Ni", "4c", 0, 0.8111, 0.25], ["As", "4c", 0, 0.6595, 0.25]], "relaxed_in": "r²SCAN", "starting_structure": "a guess, made by putting other elements into another crystal's structure, and relaxing or resizing it with learned potentials"}, "ground_state": {"method": "r²SCAN", "program": "our DFT code", "energy_above_hull_meV_per_atom": 40, "magnetic_order": "ferromagnetic", "kind_of_order_is_decided_in_this_method": false}, "notes_on_the_results": {"notes": ["The remaining notes are on the crystal's structure and ground state.", "Another structure of this formula, one built by analogy with a form of Ni₃P, in space group I-4, lies 8 meV per atom below the crystal.", "The magnetic order is undecided, since the lowest states are too close to rank with confidence. DFT often gives a metal weak moments that the real one lacks, so this one's may not be real."]}, "run_times": {"this_property": ["Our DFT code, r²SCAN single point with Bader charges (8 atoms, 1,050 k-points, spin-polarised): 43 s on 16 vCPUs (AMD EPYC)."]}}